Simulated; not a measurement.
{"reaction": "SiCl(CH3)3 + PH3 → CH3Si(CH3)2PH2 + HCl", "what": "Protolysis in the gas: the PH2 of PH3 takes the place of Cl on Si, and that leaves with its H.", "about": "One reaction of two uncharged molecules in the gas. The first is a precursor for atomic layer or chemical vapour deposition, a fragment of one or the product of its earlier exchanges, and the other a co-reactant, etchant, by-product or radical that it may meet. Such reactions run where doses overlap, and are only analogues of those on a surface. The reaction was listed by rule, so the same pair may react faster in another way, and its molecules may never have been made. Each is taken as a monomer, though some, such as BH3 and many of Al's, dimerise. Formulas show which atoms are joined, and no multiple bonds.", "method": {"program": "PySCF 2.15.1, in Gaussian basis sets with density fitting. Elements beyond Kr have scalar-relativistic core potentials, and lighter ones no relativity.", "search": "The learned potential OrbMol-v2 searched each molecule's shapes, conformers and spins. It sought the path from random guesses with the bonds half made, and by drawing the free molecules together, and followed each saddle down on both sides. Isomers of one complex are taken to interconvert freely.", "structures": "The lowest few forms of each molecule and the lowest path's saddles were relaxed in ωB97X-D3(BJ), in def2-TZVP with def2-SVP on C and H. So were that path's intermediates, and the reactants' complex and the deepest one where the potential binds them by over 34 kJ/mol, in one whole spin. That functional also gave the harmonic vibrations (by finite differences), the dipoles, the Mayer bond orders and the Hirshfeld charges, whose free atoms are spherical, spin-restricted Hartree–Fock ones.", "energies": "Single points on those structures in def2-TZVPD, with no counterpoise correction. ωB97M-V is the main method, and each molecule has the spin that is lowest in it. Open shells are unrestricted, and so is a singlet saddle, pair's complex or molecule with a partly filled d shell, where ωB97X-D3(BJ) finds that lower. Those states were tested for stability only in that functional, from which the others start. The d⁰ molecules of Cr, Ru and Os were tested too, unless a doubt says otherwise, but are taken as open shells only where all four functionals prefer that by 8 kJ/mol or more, since exact exchange favours it. Other singlet molecules are restricted and untested. r²SCAN has no exact exchange, and usually puts barriers too low. Spin–orbit coupling is left out, but for the levels of free O, OH and halogen atoms, which are from separate first-order PBE0 runs in our DFT code.", "CCSD(T)": "On restricted Hartree–Fock orbitals with a frozen core, in def2-TZVPP, plus MP2's change on going to def2-QZVPP. It isn't extrapolated to a complete basis. Transition metals' outer s and p shells, and the d shells of Ga to Br and In to I, are correlated in these valence bases with no counterpoise correction, which overbinds their saddles and complexes (by up to 26 kJ/mol, or 39%, in a few tests in MP2).", "thermal_terms": "Ideal gases at 1 bar, of rigid rotors with unscaled harmonic vibrations, each in one conformer. The entropy of modes under about 100 cm⁻¹ is damped by Grimme's formula. All the methods share these terms.", "rates": "Transition-state theory from the free reactants over each saddle, with Eckart's tunnelling. That is in series with their meeting, as hard spheres 5 Å across, and with the products' parting, by detailed balance with such a meeting (or for a single product, with its falling apart at kT/h). They're forward rates, in the limit of high pressure, with any complex in a steady state. An error of 10 kJ/mol changes one eightfold at 300 °C. The shared entropies' error can be tenfold too, and isn't in the spread."}, "known_errors": ["Against measurements on small molecules, ωB97M-V missed three of our five marks. Its reaction enthalpies are off by 7 kJ/mol on average (8%) in 27 cases with no transition metal, which passed, and by 20 (24%) in 14 with one, which missed. Its 16 rates of abstraction are off threefold on average, which passed. Its 12 other rates are off twentyfold, and their changes between like cases by 106%, which missed. The worst are its only two of transition metals: Ti(NMe2)4 with NH3 is ten million times too slow, for no known reason, and Fe(CO)4 with H2, which changes spin, 20,000 times too fast. Its 20 activation energies are off by 7 kJ/mol (42%), which missed. In that order CCSD(T), which lacks that Ti case, is off by 6%, 16%, elevenfold, eightfold and 21%. Four more cases have no calculated rate. Nearly all the rates are of silanes and germanes, and none is of Mo, W, Ru, Rh or Ir, nor of an exchange between centres, a silylation, an addition to an oxo or a transfer of O.", "In 47 random cases with a rate, most of them small, a separate search from other random starts gave one over ten times higher in 1 (2%), by 300,000 times, and over ten times lower in 2.", "DFT refines only the potential's lowest saddle for a stage, unless that fails. "], "molecules": {"SiCl(CH3)3": {"spin": "singlet", "reacting_bonds": ["Si–Cl 2.08 Å, order 1.09"], "charges_e": ["Si +0.39"], "dipole_D": 2.32, "symmetry_number": 3}, "PH3": {"spin": "singlet", "reacting_bonds": ["H–P 1.42 Å, order 0.98"], "dipole_D": 0.72, "symmetry_number": 3}, "CH3Si(CH3)2PH2": {"spin": "singlet", "reacting_bonds": ["Si–P 2.25 Å, order 1.04"], "charges_e": ["Si +0.33"], "dipole_D": 1.64, "symmetry_number": 1}, "HCl": {"spin": "singlet", "reacting_bonds": ["H–Cl 1.28 Å, order 0.99"], "dipole_D": 1.26, "symmetry_number": 1}}, "reaction_enthalpy_at_298_K_kJ_mol": {"ωB97M-V": 95.5, "PW6B95-D3(BJ)": 92.2, "PBE0-D3(BJ)": 85.1, "r²SCAN-D4": 91.6, "CCSD(T)": 90.5, "range": "10.4 kJ/mol, 11% of their mean size", "signs": "agree"}, "of_which_zero_point_kJ_mol": -2.6, "reaction_entropy_at_298_K_J_mol_K": 5.1, "ωB97M-V_reaction_free_energy_at_1_bar_kJ_mol": {"100 °C": 93.6, "200 °C": 92.9, "300 °C": 92.1, "400 °C": 91.1}, "paths": [{"whole_spin": "singlet", "tries": 128, "path": "The lowest found. A lower one may exist.", "stages": [{"saddle_between": "the reactants' complex and an intermediate that of the reacting bonds has only the old H–P and the new Si–P, by descents on the potential, whose saddle is like this one", "imaginary_mode_cm-1": "148i", "enthalpy_over_the_free_reactants_at_298_K_kJ_mol": {"ωB97M-V": 135.3, "PW6B95-D3(BJ)": 128.4, "PBE0-D3(BJ)": 121.6, "r²SCAN-D4": 126.4, "CCSD(T)": 139.8, "range": "18.2 kJ/mol, 14% of their mean size", "signs": "agree"}, "of_which_zero_point_kJ_mol": 8.6, "entropy_at_298_K_J_mol_K": -153.9, "parting": ["Si–Cl 2.34 Å, order 0.72", "H–P 1.40 Å, order 0.96"], "forming": ["Si–P 2.54 Å, order 0.53", "H–Cl 2.98 Å, order 0.00"], "other_bonds_between_the_two": ["Cl–P 2.81 Å, order 0.15"], "charge_on_the_first_reactants_atoms_e": -0.23, "structure_Å": "C 0.00 0.00 0.00; H -0.73 0.20 0.80; H -0.57 -0.27 -0.90; H 0.56 0.93 -0.18; Si 1.15 -1.38 0.52; C 2.21 -2.24 -0.77; H 2.60 -3.18 -0.36; H 3.07 -1.61 -1.05; H 1.62 -2.49 -1.66; C 2.48 -0.43 1.51; H 3.24 -1.10 1.93; H 2.04 0.15 2.34; H 2.99 0.28 0.84; Cl -0.54 -2.96 0.23; P 0.67 -2.51 2.73; H 0.83 -3.90 2.71; H -0.67 -2.41 3.15; H 1.32 -2.22 3.96"}, {"saddle_between": "an intermediate that of the reacting bonds has only the old H–P and the new Si–P and the products' complex, by descents on the potential, whose saddle is like this one", "imaginary_mode_cm-1": "634i", "enthalpy_over_the_free_reactants_at_298_K_kJ_mol": {"ωB97M-V": 160.6, "PW6B95-D3(BJ)": 148.2, "PBE0-D3(BJ)": 133.0, "r²SCAN-D4": 136.1, "CCSD(T)": 161.9, "range": "28.9 kJ/mol, 20% of their mean size", "signs": "agree"}, "of_which_zero_point_kJ_mol": 2.9, "entropy_at_298_K_J_mol_K": -135.6, "parting": ["Si–Cl 3.56 Å, order 0.07", "H–P 1.46 Å, order 0.78"], "forming": ["Si–P 2.29 Å, order 0.83", "H–Cl 1.92 Å, order 0.21"], "other_bonds_between_the_two": ["Cl–P 2.97 Å, order 0.19"], "charge_on_the_first_reactants_atoms_e": -0.31, "structure_Å": "C 0.00 0.00 0.00; H 0.49 0.47 0.87; H -0.57 0.78 -0.53; H 0.79 -0.37 -0.67; Si -1.11 -1.38 0.59; C -0.16 -2.79 1.33; H 0.30 -2.47 2.28; H -0.85 -3.63 1.53; H 0.65 -3.13 0.67; C -2.52 -0.76 1.62; H -2.13 -0.38 2.58; H -3.22 -1.58 1.82; H -3.06 0.06 1.12; Cl -3.46 -4.06 0.51; P -2.02 -2.23 -1.33; H -2.45 -3.60 -1.06; H -1.19 -1.94 -2.44; H -3.19 -1.54 -1.65"}], "lowest_complexes_found": [{"what": "an intermediate that of the reacting bonds has only the old H–P and the new Si–P", "enthalpy_over_the_free_reactants_at_298_K_kJ_mol": {"ωB97M-V": 128.5, "PW6B95-D3(BJ)": 118.2, "PBE0-D3(BJ)": 106.0, "r²SCAN-D4": 111.9, "range": "22.5 kJ/mol, 19% of their mean size", "signs": "agree"}, "entropy_at_298_K_J_mol_K": -142.1, "parting": ["Si–Cl 3.14 Å, order 0.11", "H–P 1.39 Å, order 0.95"], "forming": ["Si–P 2.28 Å, order 0.81", "H–Cl 2.65 Å, order 0.00"], "other_bonds_between_the_two": ["Cl–P 2.48 Å, order 0.51"], "charge_on_the_first_reactants_atoms_e": -0.24}]}], "rates": {"°C": [100, 200, 300, 400], "log10_rate_constant_cm3_per_molecule_and_s": {"ωB97M-V": [-35.9, -31.1, -27.9, -25.6], "PW6B95-D3(BJ)": [-34.2, -29.7, -26.8, -24.7], "PBE0-D3(BJ)": [-32.2, -28.2, -25.6, -23.8], "r²SCAN-D4": [-32.7, -28.6, -26.0, -24.1], "CCSD(T)": [-36.1, -31.2, -28.0, -25.7], "range": [3.9, 3.0, 2.4, 1.9]}, "ωB97M-V_log10_chance_per_collision": [-26.6, -21.8, -18.6, -16.4], "ωB97M-V_limited_at_300_°C_by": "a saddle", "ωB97M-V_tunnelling_factor_at_the_highest_saddle": [1.3, 1.2, 1.1, 1.1]}, "run_times": ["search over shapes, conformers and spins, with the learned potential OrbMol-v2, 4 runs (2 to 16 atoms): 10 to 29 s each on 4 vCPUs (AMD EPYC, Intel Xeon).", "ωB97X-D3(BJ) relaxations and vibrations, and single points in four functionals, in PySCF, 2 runs (14 to 16 atoms): 279 to 346 s each on 8 vCPUs (AMD EPYC, Intel Xeon).", "ωB97X-D3(BJ) relaxations and vibrations, and single points in four functionals, in PySCF, 2 runs (2 to 4 atoms): 8 to 21 s each on 4 vCPUs (AMD EPYC).", "search for a reaction's path, with the learned potential OrbMol-v2, 2 runs (18 atoms): 447 to 514 s each on 16 vCPUs (AMD EPYC).", "ωB97X-D3(BJ) saddle search and vibrations, and single points in four functionals, in PySCF, 2 runs (18 atoms): 932 to 988 s each on 8 vCPUs (AMD EPYC).", "ωB97X-D3(BJ) relaxation of a complex, its vibrations, and single points in four functionals, in PySCF (18 atoms): 1,294 s on 8 vCPUs (Intel Xeon).", "CCSD(T) in a triple-zeta basis, and MP2 in that and a quadruple-zeta one, in PySCF, 4 runs (14 to 18 atoms): 504 to 5,300 s each on 16 vCPUs (AMD EPYC).", "CCSD(T) in a triple-zeta basis, and MP2 in that and a quadruple-zeta one, in PySCF, 2 runs (2 to 4 atoms): 4 to 7 s each on 4 vCPUs (AMD EPYC)."]}